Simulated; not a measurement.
{"reaction": "Ru(C2H5)Cp(CO)2 + Br → Ru(C2H4)Cp(CO)2 + HBr", "what": "Abstraction in the gas: Br takes H from C.", "abbreviations": {"Cp": "cyclopentadienyl, C5H5"}, "about": "One reaction of two uncharged molecules in the gas. The first is a precursor for atomic layer or chemical vapour deposition, a fragment of one or the product of its earlier exchanges, and the other a co-reactant, etchant, by-product or radical that it may meet. Such reactions run where doses overlap, and are only analogues of those on a surface. The reaction was listed by rule, so the same pair may react faster in another way, and its molecules may never have been made. Each is taken as a monomer, though some, such as BH3 and many of Al's, dimerise. Formulas show which atoms are joined, and no multiple bonds.", "method": {"program": "PySCF 2.15.1, in Gaussian basis sets with density fitting. Elements beyond Kr have scalar-relativistic core potentials, and lighter ones no relativity.", "search": "The learned potential OrbMol-v2 searched each molecule's shapes, conformers and spins. It sought the path from random guesses with the bonds half made, and by drawing the free molecules together, and followed each saddle down on both sides. Isomers of one complex are taken to interconvert freely.", "structures": "The lowest few forms of each molecule and the lowest path's saddles were relaxed in ωB97X-D3(BJ), in def2-TZVP with def2-SVP on C and H. So were that path's intermediates, and the reactants' complex and the deepest one where the potential binds them by over 34 kJ/mol, in one whole spin. That functional also gave the harmonic vibrations (by finite differences), the dipoles, the Mayer bond orders and the Hirshfeld charges, whose free atoms are spherical, spin-restricted Hartree–Fock ones.", "energies": "Single points on those structures in def2-TZVPD, with no counterpoise correction. ωB97M-V is the main method, and each molecule has the spin that is lowest in it. Open shells are unrestricted, and so is a singlet saddle, pair's complex or molecule with a partly filled d shell, where ωB97X-D3(BJ) finds that lower. Those states were tested for stability only in that functional, from which the others start. The d⁰ molecules of Cr, Ru and Os were tested too, unless a doubt says otherwise, but are taken as open shells only where all four functionals prefer that by 8 kJ/mol or more, since exact exchange favours it. Other singlet molecules are restricted and untested. r²SCAN has no exact exchange, and usually puts barriers too low. Spin–orbit coupling is left out, but for the levels of free O, OH and halogen atoms, which are from separate first-order PBE0 runs in our DFT code.", "thermal_terms": "Ideal gases at 1 bar, of rigid rotors with unscaled harmonic vibrations, each in one conformer. The entropy of modes under about 100 cm⁻¹ is damped by Grimme's formula. All the methods share these terms.", "rates": "Transition-state theory from the free reactants over each saddle, with Eckart's tunnelling. That is in series with their meeting, as hard spheres 5 Å across, and with the products' parting, by detailed balance with such a meeting (or for a single product, with its falling apart at kT/h). They're forward rates, in the limit of high pressure, with any complex in a steady state. An error of 10 kJ/mol changes one eightfold at 300 °C. The shared entropies' error can be tenfold too, and isn't in the spread."}, "known_errors": ["Against measurements on small molecules, ωB97M-V missed three of our five marks. Its reaction enthalpies are off by 7 kJ/mol on average (8%) in 27 cases with no transition metal, which passed, and by 20 (24%) in 14 with one, which missed. Its 16 rates of abstraction are off threefold on average, which passed. Its 12 other rates are off twentyfold, and their changes between like cases by 106%, which missed. The worst are its only two of transition metals: Ti(NMe2)4 with NH3 is ten million times too slow, for no known reason, and Fe(CO)4 with H2, which changes spin, 20,000 times too fast. Its 20 activation energies are off by 7 kJ/mol (42%), which missed. In that order CCSD(T), which lacks that Ti case, is off by 6%, 16%, elevenfold, eightfold and 21%. Four more cases have no calculated rate. Nearly all the rates are of silanes and germanes, and none is of Mo, W, Ru, Rh or Ir, nor of an exchange between centres, a silylation, an addition to an oxo or a transfer of O.", "In 47 random cases with a rate, most of them small, a separate search from other random starts gave one over ten times higher in 1 (2%), by 300,000 times, and over ten times lower in 2.", "DFT refines only the potential's lowest saddle for a stage, unless that fails. "], "molecules": {"Ru(C2H5)Cp(CO)2": {"spin": "singlet", "reacting_bonds": ["C–H 1.10 Å, order 0.97"], "charges_e": ["Ru +0.33", "C -0.14"], "dipole_D": 2.94, "symmetry_number": 1}, "Br": {"spin": "doublet", "dipole_D": 0.0, "symmetry_number": 1}, "Ru(C2H4)Cp(CO)2": {"spin": "doublet", "charges_e": ["Ru +0.32"], "dipole_D": 2.75, "symmetry_number": 1}, "HBr": {"spin": "singlet", "reacting_bonds": ["Br–H 1.42 Å, order 0.99"], "charges_e": ["Br -0.10"], "dipole_D": 0.95, "symmetry_number": 1}}, "reaction_enthalpy_at_298_K_kJ_mol": {"ωB97M-V": 24.7, "PW6B95-D3(BJ)": 10.2, "PBE0-D3(BJ)": 10.0, "r²SCAN-D4": -5.6, "range": "30.3 kJ/mol, 240% of their mean size", "signs": "differ"}, "of_which_zero_point_kJ_mol": -22.9, "reaction_entropy_at_298_K_J_mol_K": 36.3, "ωB97M-V_reaction_free_energy_at_1_bar_kJ_mol": {"100 °C": 11.1, "200 °C": 7.1, "300 °C": 2.9, "400 °C": -1.3}, "paths": [{"whole_spin": "doublet", "tries": 200, "path": "The lowest that one search found. A lower one may exist.", "another_search": "Those tries were in two searches, of which the other gave a path that DFT didn't confirm whole.", "stages": [{"no_barrier": "On the potential the free products can fall together into the reactants' complex with no barrier. ωB97X-D3(BJ) single points at 20 places on that approach, from +5 to -42 kJ/mol over those molecules in their lowest spins, show none over 4 kJ/mol, though one between two of them wouldn't show, and that functional and basis tend to bind more than ωB97M-V does."}], "lowest_complexes_found": [{"what": "the reactants' complex", "enthalpy_over_the_free_reactants_at_298_K_kJ_mol": {"signs": "agree"}, "entropy_at_298_K_J_mol_K": -117.7, "parting": ["C–H 1.10 Å, order 0.96"], "forming": ["Br–H 2.91 Å, order 0.00"], "other_bonds_between_the_two": ["Ru–Br 2.94 Å, order 0.47"], "charge_on_the_first_reactants_atoms_e": 0.31, "spin_on_them": 0.61}]}], "rates": {"no_saddle": "The methods enter only by the reaction's free energy, so their agreement says nothing of the rate's error.", "°C": [100, 200, 300, 400], "log10_rate_constant_cm3_per_molecule_and_s": {"ωB97M-V": [-11.1, -10.3, -9.9, -9.7], "PW6B95-D3(BJ)": [-9.7, -9.6, -9.5, -9.4], "PBE0-D3(BJ)": [-9.7, -9.6, -9.5, -9.4], "r²SCAN-D4": [-9.5, -9.5, -9.5, -9.4], "range": [1.6, 0.8, 0.4, 0.3]}, "ωB97M-V_log10_chance_per_collision": [-1.6, -0.9, -0.5, -0.3], "ωB97M-V_limited_at_300_°C_by": "the products' parting, so this is only a ceiling, and the need to line up can make the real rate far lower"}, "run_times": ["search over shapes, conformers and spins, with the learned potential OrbMol-v2, 3 runs (2 to 22 atoms): 14 to 219 s each on 4 vCPUs (AMD EPYC).", "ωB97X-D3(BJ) relaxations and vibrations, and single points in four functionals, in PySCF, 2 runs (21 to 22 atoms): 4,046 to 11,334 s each on 8 vCPUs (AMD EPYC, Intel Xeon).", "ωB97X-D3(BJ) relaxations and vibrations, and single points in four functionals, in PySCF, 2 runs (1 to 2 atoms): 7 to 10 s each on 4 vCPUs (AMD EPYC).", "search for a reaction's path, with the learned potential OrbMol-v2, 2 runs (23 atoms): 586 to 801 s each on 16 vCPUs (Intel Xeon).", "ωB97X-D3(BJ) saddle search and vibrations, and single points in four functionals, in PySCF (23 atoms): 41,655 s on 16 vCPUs (AMD EPYC).", "ωB97X-D3(BJ) relaxation of a complex, its vibrations, and single points in four functionals, in PySCF, 2 runs (23 atoms): 4,895 to 6,302 s each on 16 vCPUs (AMD EPYC, Intel Xeon).", "ωB97X-D3(BJ) single points along a path, in PySCF (23 atoms): 2,640 s on 16 vCPUs (AMD EPYC)."]}